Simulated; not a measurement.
{"property": "local vibrational modes of a defect", "host": "bixbyite In₂O₃", "formula": "In2O3", "defect": "an interstitial O", "symbol": "O_i", "charge": "-2", "space_group_of_the_host": "Ia-3", "series": ["Local modes of an interstitial atom in bixbyite In₂O₃", "Local modes of O_i in bixbyite In₂O₃, by charge", "Local modes of O_i(-2) across hosts"], "method": "Every value is calculated by DFT, and not measured, in the plane-wave PAW program VASP 6.6.1, and is in the meta-GGA r²SCAN unless it's under another method's name. The cell has 160 sites, on the lattice of r²SCAN in our DFT code, with one mean-value k-point, a cutoff of 500 eV and the PAW files In_d and O_GW_new. Its charge has a uniform background, and its forces no correction for that. Each run began with a rough one in PBEsol, from neutral atoms, whose mismatch in charge can set off a BRMIX warning there. The form and spin that it starts from were the lowest at this charge in HSE06, in a search of many sites, shapes and spins in our DFT code, on an earlier build, in which this charge is stable for some Fermi levels. That leaves out states whose carrier spreads into the host's bands. Such a search misses a lower form in about 4% of cases. r²SCAN relaxed that start, and moved the light atom (O#1) by ±0.02 Å along three axes. The other force constants began as the perfect supercell's in r²SCAN, with guessed springs for new bonds. Those that a local mode needs were then calculated, by further moves along it, until at least 95% of it lay along calculated moves. That analysis is by our own code. To compare methods, r²SCAN, the screened hybrid HSE06 and the GGAs PBEsol and RPBE were each set to relax the defect in a cell of 80 sites with one k-point, and to move it there along the highest of those modes, up to three (only the highest of a degenerate set), allowing for a small change in their shape. All keep that one lattice. Each method's own would change its values. There is no dispersion term, spin–orbit coupling, temperature or zero-point expansion of the lattice.", "lab_check": "For modes of heavier atoms, r²SCAN passed a check against 45 measured lines in semiconductors, with none in an oxide. It found no mode for one. Its harmonic values of the rest were 2.0% off on average and 9% at worst, and its changes between defects in one host were 8% off, with the right sign in 269 of the 270 that were over 3%. HSE06 was about 2% off, and PBEsol and RPBE 3 to 4% too low. Over both H and heavier atoms, 45 isotope shifts were 4.6% off. Most of the measured lines were read in abstracts, reviews and tables, and no mode in a gap of the host's bands was among them.", "known_error": "Most defects' modes in such crystals differ by under 3% between this cell and a smaller one. But among those for which the smaller was given up, as here, they differed by up to 15%, and no cell larger than this one was tried. Harder PAW files at 950 eV changed 115 defects' modes by 0.5% on average and 7% at most. Moving every atom changed three defects' by at most 0.2%. A mode near a band's edge can count as local in one cell and not in another, and one can be missed if it's weakly localised, above all in a gap, or if it lies mostly on a displaced neighbour. Under 1,000 cm⁻¹ HSE06's values, which come from its forces, are now and then rough. ", "definitions": "A local mode here lies outside the perfect crystal's phonon bands (over 1% above their top, or in a gap and 2.5% clear of them), and has at least 30% of its kinetic energy on the light atoms and their neighbours. The defect's other atoms may have modes of their own, which are given apart, and only where they were calculated and lie over 2% above the bands. The point group is that of the atoms within about 3 Å of the defect, to 0.05 Å. Modes that it makes degenerate are given as one, at their mean, since the cell's shape and its k-points can split them, and can lower the point group too. Wavenumbers are harmonic unless they're called anharmonic, and are for each element's commonest isotope. Whether a mode shows in infrared absorption or Raman scattering isn't calculated. A light atom's force constants and own wavenumbers are with every other atom held, along its three principal axes, and aren't lines of a spectrum. Its quartiles are those of the wavenumbers among which its kinetic energy along that axis is shared once all atoms move. Inside the host's bands these are rough, since they rest mostly on the perfect crystal's force constants, and are no sharp lines. A small v is a vacancy.", "notes": ["The perfect host's force constants were calculated with the PAW file In_d_GW in place of In_d.", "In the search this charge was stable over less than 0.15 eV of Fermi levels in HSE06, so it may not occur in equilibrium.", "A smaller cell, of 80 sites, was tried first and given up. A light atom's bond came out 1.1% off the search's.", "HSE06 has no value for a mode that may mix strongly with others in that method, or that it found unstable.", "PBEsol has no value for a mode that may mix strongly with others in that method, or that it found unstable.", "RPBE has no value for a mode that may mix strongly with others in that method, or that it found unstable."], "structure_in_r²SCAN": {"shape": "One O lies between the sites, with 4 In at 2.14 to 2.21 Å and 6 O at 2.56 to 2.61 Å.", "point_group": "C3", "atoms_Å": {"O#1": "0.000 0.000 0.000", "In#2": "1.363 1.315 -0.996", "In#3": "0.997 -1.363 1.315", "In#4": "-1.315 -0.996 -1.363", "In#5": "-1.276 1.276 1.276", "O#6": "-0.617 -2.480 0.043", "O#7": "-0.042 0.618 -2.481", "O#8": "2.482 0.042 0.618", "O#9": "-2.612 -0.042 0.073", "O#10": "-0.072 2.613 -0.043", "O#11": "0.044 0.072 2.613", "O#12": "5.064 0.485 0.024", "O#13": "-0.483 0.025 -5.064"}, "largest_force_left_eV/Å": 0.005}, "electrons_in_r²SCAN": {"net_spin_μB": 0, "least_gap_within_one_spin_at_the_k_point_eV": 1.56, "energies_of_other_net_spins_above_it_unrelaxed_with_80_sites_and_one_k_point_eV": {"2 μB": 2.05}}, "top_of_the_host's_phonon_bands_in_r²SCAN": "628 cm⁻¹, from the force constants of a perfect cell of 160 sites. Those lack the long-range field of the longest longitudinal optical waves, which may lie higher, or in a gap. Without that field a gap among the optical bands can also close, and a mode in it then isn't listed.", "local_modes": [{"r²SCAN_wavenumber_cm⁻¹": 684, "degeneracy": 2, "split_in_this_cell_into_cm⁻¹": [684, 684], "lies": "9% above the host's phonon bands", "shares_of_its_kinetic_energy": {"O#8": 0.2, "O#7": 0.18, "O#6": 0.18, "O#1": 0.17, "O#12": 0.04, "O#13": 0.03, "O#11": 0.03, "O#9": 0.03, "O#10": 0.03}, "isotopes_in_r²SCAN": [{"change": "¹⁸O in place of ¹⁶O at O#1", "wavenumber_cm⁻¹": 679, "shift_cm⁻¹": -5.3}], "by_method_with_80_sites_and_one_k_point_cm⁻¹": {"r²SCAN": 708, "HSE06": 707, "PBEsol": 682, "RPBE": 697}, "methods'_range_as_%_of_their_mean": 3.7}, {"r²SCAN_wavenumber_cm⁻¹": 674, "degeneracy": 1, "lies": "7% above the host's phonon bands", "motion": "It's mostly a motion of other atoms, with under a tenth of its kinetic energy on O#1.", "shares_of_its_kinetic_energy": {"O#6": 0.24, "O#7": 0.24, "O#8": 0.2, "O#13": 0.05, "O#12": 0.04, "O#1": 0.02}, "moves_for_a_longest_of_1": {"O#1": "-0.16 0.19 0.20", "O#6": "-0.17 -0.77 0.61", "O#7": "-0.61 0.18 -0.77", "O#8": "0.71 0.57 0.16", "O#9": "-0.10 0.05 0.06", "O#10": "-0.05 0.08 0.05", "O#11": "-0.04 0.04 0.07", "O#12": "-0.36 -0.09 0.22", "O#13": "0.10 0.24 0.39"}, "changes_of_bonds_with_those_moves": {"O#1–In#4": 0.12, "O#1–In#5": -0.33, "O#1–O#6": 0.94, "O#1–O#7": 0.95, "O#1–O#8": 0.83, "O#1–O#11": -0.13, "O#1–O#10": -0.1}, "isotopes_in_r²SCAN": [{"change": "¹⁸O in place of ¹⁶O at O#1", "wavenumber_cm⁻¹": 673, "shift_cm⁻¹": -0.8}], "by_method_with_80_sites_and_one_k_point_cm⁻¹": {"r²SCAN": 694, "HSE06": 691, "PBEsol": 666, "RPBE": 686}, "methods'_range_as_%_of_their_mean": 4.0}, {"r²SCAN_wavenumber_cm⁻¹": 640, "degeneracy": 2, "split_in_this_cell_into_cm⁻¹": [640, 640], "lies": "2% above the host's phonon bands, but so near them that the longest longitudinal optical waves, which the cell lacks, may reach it", "shares_of_its_kinetic_energy": {"O#1": 0.13, "O#9": 0.11, "O#10": 0.11, "O#11": 0.11, "O#12": 0.05, "O#13": 0.05}, "isotopes_in_r²SCAN": [{"change": "¹⁸O in place of ¹⁶O at O#1", "wavenumber_cm⁻¹": 635, "shift_cm⁻¹": -4.3}], "note": "In a cell of 80 sites with one k-point it changed its shape, or by over 6%, so its value is less sure, and the methods aren't compared on it."}], "light_atoms_in_r²SCAN": [{"atom": "O#1", "neighbours_Å": {"In#4": 2.14, "In#2": 2.14, "In#3": 2.14, "In#5": 2.21, "O#6": 2.556, "O#7": 2.557, "O#8": 2.558, "O#9": 2.614, "O#11": 2.614, "O#10": 2.614}, "principal_axes": [{"axis": "0.75 0.66 0.08", "force_constant_eV/Å²": 17.4, "own_wavenumber_cm⁻¹": 543, "quartiles_cm⁻¹": [440, 550, 640]}, {"axis": "-0.33 0.48 -0.81", "force_constant_eV/Å²": 17.3, "own_wavenumber_cm⁻¹": 543, "quartiles_cm⁻¹": [440, 550, 640]}, {"axis": "0.58 -0.58 -0.58", "force_constant_eV/Å²": 10.3, "own_wavenumber_cm⁻¹": 418, "quartiles_cm⁻¹": [280, 390, 510]}]}], "bonds_by_method_with_80_sites_and_one_k_point_Å": {"mean from O#1 to In#4, In#2, In#3 and In#5": {"r²SCAN": 2.154, "HSE06": 2.149, "PBEsol": 2.156, "RPBE": 2.163}}, "host_crystal": {"primitive_cell_Å": ["5.0785 5.0785 5.0785", "5.0785 -5.0785 -5.0785", "-5.0785 5.0785 -5.0785"], "supercell_matrices": {"160 sites": [[-1, 1, 0], [-1, -1, -2], [-1, -2, -1]], "80 sites": [[1, 0, 1], [0, 1, 1], [-1, -1, 0]]}}, "run_times": ["r²SCAN relaxation, force constants and local modes, in VASP, in the small cell (81 atoms): 6,354 s on 16 vCPUs (Intel Xeon).", "r²SCAN relaxation, force constants and local modes, in VASP, in the main cell (161 atoms): 22,101 s on 32 vCPUs (Intel Xeon).", "r²SCAN relaxation and displacements, in VASP, in the small cell (81 atoms): 1,380 s on 16 vCPUs (Intel Xeon).", "HSE06 relaxation and displacements, in VASP, in the small cell (81 atoms): 5,190 s on 32 vCPUs (AMD EPYC).", "PBEsol relaxation and displacements, in VASP, in the small cell (81 atoms): 545 s on 16 vCPUs (AMD EPYC).", "RPBE relaxation and displacements, in VASP, in the small cell (81 atoms): 1,279 s on 16 vCPUs (Intel Xeon).", "r²SCAN single point at another spin, in VASP, in the small cell (81 atoms): 360 s on 16 vCPUs (AMD EPYC)."]}